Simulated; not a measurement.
{"formula": "GaCmTeO6", "space_group": "P-31c", "property": "magnetic ground state among collinear orders", "method": {"name": "r²SCAN", "program": "dft", "known_error": "On compounds of Ce, Yb and the actinides in our tests, it told rightly whether a magnet has a net moment or is an antiferromagnet in 29 of 41, and gave moments to 30 of 43 that have no magnetic order."}, "notes": ["The moments are spins alone, and a site's is that within a sphere whose radius is about 0.4 of its atom's shortest bond.", "The values with spin–orbit coupling rest on a further run, with no atom moved and the spins started along c. All the others leave it out.", "Nearly all the compounds of Cm from which the hull is built are copies of like elements' compounds, so a missing competing phase is likelier than usual.", "The gap in r²SCAN is typically 20 to 30% too narrow, by our tests.", "With spin–orbit coupling a gap in r²SCAN is usually too narrow, so it needn't be nearer the real one than the gap without."], "caution": "Some of these results are doubtful; see the notes after them.", "values": {"magnetic_order": "antiferromagnetic", "kind_of_order_is_decided_in_this_method": true, "net_moment_μB_per_formula_unit": 0.0, "site_moments_μB": {"Cm": [6.47, -6.47]}, "with_spin_orbit": {"sizes_of_spin_moments_μB": {"Cm": 6.3}}, "without_it_on_the_same_k_points": {"sizes_of_spin_moments_μB": {"Cm": 6.47}}, "list_of_orders": [{"order": "the ground state's order (spins opposed in all of the Cm–Cm pairs at 5.07 Å and none at 5.14 Å)", "energy_meV_per_magnetic_atom": -0.5}, {"order": "spins opposed in half of the Cm–Cm pairs at 5.07 Å and 2/3 at 5.14 Å", "energy_meV_per_magnetic_atom": -0.3}, {"order": "spins opposed in all of the Cm–Cm pairs at 5.07 Å and 2/3 at 5.14 Å", "energy_meV_per_magnetic_atom": -0.3}, {"order": "spins opposed in half of the Cm–Cm pairs at 5.07 Å and none at 5.14 Å", "energy_meV_per_magnetic_atom": -0.3}, {"order": "parallel spins", "energy_meV_per_magnetic_atom": 0}]}, "structure": {"cell": {"a": 5.138, "c": 10.143}, "sites": [["Ga", "2c", "1/3", "2/3", 0.25], ["Cm", "2b", 0, 0, 0], ["Te", "2d", "2/3", "1/3", 0.25], ["O", "12i", 0.0082, 0.3731, 0.6433]], "relaxed_in": "r²SCAN", "starting_structure": "a guess, made by putting other elements into another crystal's structure, with its cell estimated from like compounds, by learned potentials and a fit to DFT's volumes"}, "ground_state": {"method": "r²SCAN", "program": "dft", "energy_above_hull_meV_per_atom": 0}, "notes_on_the_results": {"notes": ["By their coarse meshes of k-points, the list's energies can be several meV off.", "The lowest orders that were compared lie within 1 meV per magnetic atom of each other, so in this method the crystal would order only below about 10 K, if at all, unless other pairs of spins couple more strongly.", "Spins are opposed in all of the Cm–Cm pairs at 5.07 Å and in none at 5.14 Å. The spins form alternating (001) layers, 5.1 Å apart.", "This is the lowest state found from seven collinear starts. The list's distances and energies, per Cm, are from rougher runs with fewer k-points, on the structure relaxed from parallel spins. With the full k-points, and relaxed only where that promised a gain, this state lies 0.5 meV per Cm below parallel spins. Relaxing this order promised next to no gain, so its structure is the one to which the parallel start relaxed. The list leaves out further states, from −0.3 up."]}}